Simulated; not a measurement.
{"formula": "PuTaN3", "space_group": "Pnma", "property": "magnetic ordering temperature, exchange couplings and magnons", "method": {"name": "r²SCAN fit to collinear orders' energies, with a classical Monte Carlo", "program": "The DFT code and UppASD 6.0.2", "known_error": "Our tests had too few crystals with such spins to give its error."}, "notes": ["These values belong to the calculated collinear order, which may well not be the real one, and another order would have others.", "The couplings are from the energies of collinear orders, with the relaxed crystal held. 20 runs were made, in cells of up to 40 atoms. The k-meshes have 36 to 72 points.", "The Curie–Weiss temperature is much rougher than an ordering temperature, and can have the wrong sign where couplings compete.", "With the same couplings, quantum spins S would have mean-field and Curie–Weiss temperatures (S + 1)/S times as large as these classical ones.", "The remaining notes are on the crystal's structure and ground state.", "A partly filled 5f shell has several states in r²SCAN, and a calculation can end in one that is up to 0.1 eV per atom above the lowest, with another gap and another ranking of the magnetic orders.", "r²SCAN puts the filled 5f levels of plutonium too high and the empty ones too low, so the real gap may be much wider than r²SCAN's.", "r²SCAN can choose the wrong magnetic order, or give one to a crystal that really has none."], "caution": "Some of these results are doubtful; see the notes after them.", "structure": {"cell": {"a": 5.706, "b": 7.914, "c": 5.506}, "sites": [["Pu", "4c", 0.053, 0.25, 0.4937], ["Ta", "4a", 0, 0, 0], ["N", "4c", 0.4647, 0.25, 0.6001], ["N", "8d", 0.187, 0.5494, 0.6853]], "relaxed_in": "r²SCAN", "starting_structure": "a guess, made by putting other elements into another crystal's structure, and relaxing or resizing it with learned potentials"}, "values": {"neel_temperature_K": null}, "ground_state": {"method": "r²SCAN", "program": "dft", "energy_above_hull_meV_per_atom": 0, "magnetic_order": "antiferromagnetic"}, "notes_on_the_results": {"notes": ["Because of the f moments of Pu, none of the figures below is given as a value.", "They are fitted to E = −Σ J e·e over pairs of unit vectors, so a positive J favours parallel spins. There are 11 couplings, out to 7.9 Å, which take in those of longer bonds. Of the couplings, 2 are too small to tell from none, and taken as none. The fit has no separate term for 3 bonds within that reach, the shortest at 6.86 Å, so their couplings are either missing or taken in by others. The fit misses the energies by 0.21 meV per spin, where those energies span 14 meV per spin. So large a misfit could hide weak couplings that matter, so the results are rough. The spins are Pu 4.0 μB, by the orders' net moments. Spin–orbit coupling is left out, and the functional describes the f moments of Pu badly, so what follows may be far from the truth.", "The chief couplings in meV, each with the first atom's number of such neighbours and how their spins lie: Pu–Pu +3.19 (2 at 3.92 Å, parallel), −3.68 (2 at 4.01 Å, opposed), +1.14 (2 at 4.01 Å, half opposed), −0.36 (4 at 5.32 Å, half opposed), +0.35 (2 at 5.51 Å, opposed), +0.63 (2 at 5.71 Å, parallel), −0.63 (2 at 6.46 Å, half opposed), −0.28 (2 at 6.75 Å, half opposed), +0.27 (2 at 7.91 Å, opposed).", "All of one atom's couplings add up to: Pu +13.8 meV. In such a sum each counts as positive where it favours this order. In the model, parallel spins lie 6.6 meV per spin above this order, with the structure held.", "Cooled in UppASD, the model ends in a spiral or canted state, 0.74 meV per spin below this order. That gain is 9.7% of the cooled state's energy. In that state the Pu–Pu pairs at 4.01 Å that are opposed in this order have a mean cosine of −0.62, and the Pu–Pu pairs at 7.91 Å that are opposed in this order have a mean cosine of +1.00.", "In a classical Monte Carlo (UppASD) the cooled state orders at 35 K, against 59 K in mean field. That state isn't the collinear order that was calculated. The Curie–Weiss temperature is +2.1 K for these classical spins.", "The remaining notes are on the crystal's structure and ground state.", "The ground state's moments on plutonium are the spins alone, without the orbital moments that spin–orbit coupling brings. The real moments on plutonium, and their order, may be quite different, or they may vanish.", "The ground state's band edges weren't searched for again with spin–orbit coupling, so its gap with that may be too wide."]}, "run_times": {"this_property": ["r²SCAN single point, 17 runs (spin-polarised): from 20 s (40 atoms, 45 k-points) to 2.8 min (40 atoms, 54 k-points) on 16 vCPUs, summing to 22 min.", "r²SCAN single point, 3 runs (20 atoms, 72 k-points, spin-polarised): 1.8 to 2.5 min each on 4 vCPUs (Intel Xeon), summing to 6.5 min.", "UppASD, classical Heisenberg Monte Carlo temperature scan with the model's ground state (8 spins and 80 couplings per cell, supercells of some thousands of spins): 36 s on 16 vCPUs (AMD EPYC).", "Together these used 6.4 vCPU-hours."]}}